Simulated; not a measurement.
{"material": "P-1 HfZrO₄(001) [baddeleyite (001)] on Pnma Sr₂Si(001)", "family": "junctions of semiconductors and insulators", "design": {"substrate": "Sr2Si", "film": "HfZrO4", "fit": 1}, "method": "One abrupt interface between two stoichiometric slabs in vacuum, at 0 K, with the film strained to the substrate. Indices are on the axes of each space group's standard setting. Each crystal was relaxed beforehand in r²SCAN+rVV10 in VASP. The learned potential PET-MAD ranked its faces and endings, and with D3 chose the arrangement, and but for magnetic metals and some other magnets set the film's thinning and inner displacements and each slab's far face, which DFT holds as they are. r²SCAN+rVV10 in our DFT code (PAW, 480 eV, dipole correction) relaxed up to 6 Å on each side of the interface, and the same atoms of each slab alone, for up to three pairs of endings. The values are those of the pair with the highest work of separation less the cost of its two cuts, which is the potential's less what the bare slabs gain in DFT. Band edges are those of the unstrained bulk crystals in HSE06, plus any spin–orbit shift from r²SCAN in VASP, lined up by the atoms' potentials in each slab's middle, and followed to the interface along any field there.", "check_against_measurements": {"summary": "The valence offsets were compared with published measurements on 103 pairs, whatever face was measured, and the conduction offsets on 40, many of them derived from measured gaps. They were 0.91 and 0.93 eV off (root mean square). Half of the valence offsets were within 0.38 eV, but 19 missed by over 1 eV, and the worst by 3.9 eV. Sorted afterwards, those with a face that is said to be made neutral by a partly filled plane, or with a warning of a field, did no better than predicting no change, and those with a gap of over 6 eV were about 1.2 eV off. The work and the dipole are unchecked. About a fifth of the library was added after this comparison: most of its magnets, ordered alloys and semimetals, every crystal of over 24 atoms, and those with Pr, Nd or a noble gas.", "properties": {"valence offset": {"bar": "missed, with a mean error in a change of 0.92 eV, against a bar of 0.35 and 1.76 for predicting no change", "least_change_taken_as_resolved": "0.95 eV"}, "conduction offset": {"bar": "missed, with a mean error in a change of 0.70 eV, against a bar of 0.35 and 1.42 for predicting no change", "least_change_taken_as_resolved": "0.95 eV"}}}, "warnings": ["HfZrO₄ is a small ordered cell, which stands for a crystal whose mixed atoms are usually disordered. Its gap and band edges may differ from a random one's by a few tenths of an eV.", "Nothing tests how far the two crystals would react in time, or whether this interface could be grown. Other faces, endings or oxygen contents can give very different values."], "caution": "Some of these results are doubtful; see the notes after them.", "substrate": {"formula": "Sr2Si", "space_group": "Pnma", "lattice_lengths_A": [8.091, 5.12, 9.56], "face": "(001)", "cells_in_the_ending": 1, "outer_planes_before_relaxing": "Sr, SrSi at 0.8 Å, SrSi at 2.5 Å", "on_the_relaxed_bare_face": "each element's outermost atom lies at a depth of 0.0 Å for Sr and 0.8 Å for Si", "hse06_gap_eV": 0.79, "r2scan_rvv10_gap_without_spin_orbit_coupling_eV": 0.59, "spin_orbit_coupling_included": true, "bare_ionisation_energy_eV": 2.72, "bare_electron_affinity_eV": 1.93}, "film": {"formula": "HfZrO4", "space_group": "P-1", "lattice_lengths_A": [5.118, 5.194, 5.295], "face": "(001)", "cells_in_the_ending": 1, "outer_planes_before_relaxing": "O, ZrO at 0.8 Å, HfO at 1.6 Å, O₂ at 2.5 Å (the cut goes through a plane of O₂, and leaves it partly filled, with O)", "on_the_relaxed_bare_face": "each element's outermost atom lies at a depth of 0.0 Å for O, 0.9 Å for Zr and 1.2 Å for Hf", "note": "The lattice lengths are the unstrained crystal's, and the bare levels the strained film's.", "hse06_gap_eV": 5.37, "r2scan_rvv10_gap_without_spin_orbit_coupling_eV": 4.29, "spin_orbit_coupling_included": true, "bare_ionisation_energy_eV": 8.21, "bare_electron_affinity_eV": 2.85}, "fit": "3 cells of HfZrO₄(001) on 2 of Sr₂Si(001), with [100] along [010], in 82.9 Å² and 204 atoms; the film is strained by +3.9% and +0.0% in the plane and −1.9% along its normal", "values": {"valence_offset_eV": -4.14, "conduction_offset_eV": 0.43, "work_of_separation_J_per_m2": 1.23, "shortest_distance_across_A": 1.86, "interface_dipole_eV": 1.35, "alignment": "straddling (type I), with the lower conduction edge in Sr₂Si and the higher valence edge in Sr₂Si"}, "standard_errors": {}, "definitions": {"valence_offset_eV": "The film's valence edge less the substrate's.", "conduction_offset_eV": "The film's conduction edge less the substrate's.", "work_of_separation_J_per_m2": "The energy to part the interface into two relaxed slabs, with the film still strained.", "shortest_distance_across_A": "The shortest distance between an atom of the substrate and one of the film.", "interface_dipole_eV": "How far joining raises the film's levels against the substrate's, from where a common vacuum level puts them."}, "search": ["the learned potential PET-MAD, with D3's dispersion, relaxed 32 placings of 2 pairs of endings, and has a work of separation of 1.55 J/m² for this one", "Sr₂Si ends, before relaxing and in one cell of its face, in Sr, SrSi at 0.8 Å, SrSi at 2.5 Å", "HfZrO₄ ends, before relaxing and in one cell of its face, in O, ZrO at 0.8 Å, HfO at 1.6 Å, O₂ at 2.5 Å (the cut goes through a plane of O₂, and leaves it partly filled, with O)", "HfZrO₄'s indices are on its ordered cell's axes, and its (001) is the (001) face of its parent baddeleyite"], "other_endings": ["in the same DFT with HfZrO₄ ending in O, HfO at 0.8 Å, ZrO at 1.5 Å, O₂ at 2.5 Å (the cut goes through a plane of O₂, and leaves it partly filled, with O), which ranks 0.04 J/m² behind: valence offset −4.18 eV, conduction offset +0.40 eV, dipole +1.38 eV and work of separation 1.21 J/m², with a bare ionisation energy of 8.28 eV for HfZrO₄ and O–Si nearest across (its joined cell's furthest atom, of O, moved 2.26 Å; less sure, for next to no gap in the joined cell, a rearranged joined cell and the start of a reaction or of mixing)"], "bonding": "shortest distance across 1.86 Å (O–Si, the film's atom first); contacts within 1.17 times their covalent radii and 0.7 Å of both atoms' shortest: O–Si 1.2 per nm² at 1.86 Å, O–Sr 7.2 per nm² at 2.27–2.51 Å, Hf–Si 1.2 per nm² at 2.91 Å, Zr–Si 1.2 per nm² at 2.97 Å", "structure": {"cell_A": [[5.12, 0.0, 0.0], [0.0, 16.182, 0.0], [0.0, 0.0, 57.6]], "symbols": "Sr Si Sr Sr Si Sr Sr Si Sr Sr Si Sr Sr Si Sr Sr Si Sr Sr Si Sr Sr Si Sr Sr Si Sr Sr Si Sr Sr Si Sr Sr Si Sr Sr Si Sr Sr Si Sr Sr Si Sr Sr Si Sr Sr Si Sr Sr Si Sr Sr Si Sr Sr Si Sr O O Zr Hf O O O O Hf Zr O O O O Zr Hf O O O O Hf Zr O O O O Zr Hf O O O O Hf Zr O O O O Zr Hf O O O O Hf Zr O O O O Zr Hf O O O O Hf Zr O O O O Zr Hf O O O O Hf Zr O O O O Zr Hf O O O O Hf Zr O O O O Zr Hf O O O O Hf Zr O O O O Zr Hf O O O O Hf Zr O O O O Zr Hf O O O O Hf Zr O O O O Zr Hf O O O O Hf Zr O O O O Zr Hf O O O O Hf Zr O O", "substrate_atoms": 60, "positions_from_the_learned_potential_A": [[3.84, 3.73, 6.99], [1.28, 2.08, 7.77], [1.27, 7.06, 7.63], [3.84, 1.16, 9.36], [3.83, 6.07, 9.41], [1.28, 4.01, 10.21], [1.28, 8.0, 11.66], [3.84, 2.05, 12.37], [3.84, 5.27, 12.6], [1.28, 2.82, 14.09], [1.28, 6.04, 14.33], [3.84, 0.15, 15.02], [3.84, 4.2, 16.45], [1.28, 1.99, 17.15], [1.28, 6.86, 17.38], [3.84, 1.23, 18.87], [3.84, 6.1, 19.11], [1.28, 3.89, 19.8], [1.28, 7.94, 21.23], [3.84, 2.05, 21.93], [3.84, 5.27, 22.16], [1.28, 2.82, 23.65], [1.28, 6.04, 23.89], [3.85, 0.15, 24.5], [3.8, 4.13, 25.95], [1.17, 1.9, 26.6], [1.28, 6.91, 27.05], [3.68, 0.95, 28.35], [3.92, 6.12, 28.89], [1.01, 3.77, 29.21], [3.84, 11.82, 6.99], [1.28, 10.17, 7.77], [1.27, 15.15, 7.63], [3.84, 9.25, 9.36], [3.83, 14.16, 9.41], [1.28, 12.1, 10.21], [1.28, 16.09, 11.66], [3.84, 10.14, 12.37], [3.84, 13.37, 12.6], [1.28, 10.91, 14.09], [1.28, 14.13, 14.33], [3.84, 8.25, 15.02], [3.84, 12.29, 16.45], [1.28, 10.09, 17.15], [1.28, 14.95, 17.38], [3.84, 9.32, 18.87], [3.84, 14.19, 19.11], [1.28, 11.98, 19.8], [1.28, 16.03, 21.23], [3.84, 10.14, 21.93], [3.84, 13.37, 22.16], [1.28, 10.91, 23.65], [1.28, 14.13, 23.89], [3.84, 8.24, 24.56], [3.91, 12.24, 25.94], [1.38, 10.06, 26.68], [1.22, 14.94, 27.02], [3.98, 9.32, 28.54], [3.92, 14.12, 29.2], [1.73, 12.08, 29.14], [1.49, 14.11, 50.61], [3.76, 0.69, 50.2], [0.27, 12.79, 49.72], [2.62, 15.41, 49.45], [4.16, 14.18, 49.03], [1.04, 0.35, 48.59], [1.38, 13.72, 48.07], [3.3, 16.04, 47.47], [5.03, 14.91, 47.17], [2.16, 1.42, 46.81], [3.86, 13.35, 46.51], [0.58, 0.29, 45.86], [1.01, 13.92, 45.56], [2.83, 0.86, 44.82], [4.59, 12.73, 44.61], [1.69, 15.42, 44.2], [3.44, 14.35, 43.98], [0.13, 0.39, 43.23], [0.61, 13.8, 43.03], [2.42, 16.02, 42.27], [4.17, 14.95, 42.05], [1.27, 1.46, 41.64], [3.03, 13.33, 41.43], [4.82, 0.3, 40.66], [0.18, 13.9, 40.46], [1.97, 0.87, 39.7], [3.73, 12.74, 39.49], [0.83, 15.43, 39.07], [2.57, 14.36, 38.85], [4.39, 0.4, 38.1], [4.87, 13.81, 37.9], [1.56, 16.03, 37.15], [3.31, 14.96, 36.93], [0.41, 1.47, 36.52], [2.17, 13.34, 36.3], [3.96, 0.32, 35.49], [4.43, 13.95, 35.29], [1.08, 0.95, 34.41], [2.84, 12.75, 34.39], [5.05, 15.42, 33.9], [1.72, 14.39, 33.72], [3.64, 0.46, 32.87], [3.98, 13.81, 32.7], [0.83, 15.98, 31.87], [2.34, 14.73, 31.71], [0.05, 1.67, 31.73], [1.28, 13.13, 31.3], [4.45, 2.21, 30.07], [1.49, 8.71, 50.61], [3.76, 11.48, 50.2], [0.27, 7.4, 49.72], [2.62, 10.01, 49.45], [4.16, 8.79, 49.03], [1.04, 11.14, 48.59], [1.38, 8.32, 48.07], [3.3, 10.64, 47.47], [5.03, 9.52, 47.17], [2.16, 12.21, 46.81], [3.86, 7.96, 46.51], [0.58, 11.08, 45.86], [1.01, 8.53, 45.56], [2.83, 11.65, 44.82], [4.59, 7.33, 44.61], [1.69, 10.02, 44.2], [3.44, 8.95, 43.98], [0.13, 11.17, 43.23], [0.61, 8.4, 43.03], [2.42, 10.63, 42.27], [4.17, 9.56, 42.05], [1.27, 12.25, 41.64], [3.03, 7.93, 41.43], [4.82, 11.09, 40.66], [0.18, 8.51, 40.46], [1.97, 11.66, 39.7], [3.73, 7.35, 39.49], [0.83, 10.03, 39.07], [2.57, 8.96, 38.85], [4.39, 11.19, 38.1], [4.87, 8.41, 37.9], [1.56, 10.64, 37.15], [3.31, 9.57, 36.93], [0.41, 12.26, 36.52], [2.17, 7.94, 36.3], [3.94, 11.11, 35.52], [4.43, 8.55, 35.27], [1.08, 11.68, 34.55], [2.88, 7.38, 34.36], [5.04, 10.08, 33.95], [1.7, 9.01, 33.77], [3.47, 11.21, 33.0], [3.99, 8.44, 32.58], [0.64, 10.65, 31.97], [2.35, 9.59, 31.86], [4.54, 12.25, 31.43], [1.36, 8.04, 31.03], [3.31, 10.69, 30.42], [1.49, 3.32, 50.61], [3.76, 6.08, 50.2], [0.27, 2.0, 49.72], [2.62, 4.62, 49.45], [4.16, 3.39, 49.03], [1.04, 5.75, 48.59], [1.38, 2.93, 48.07], [3.3, 5.25, 47.47], [5.03, 4.12, 47.17], [2.16, 6.82, 46.81], [3.86, 2.56, 46.51], [0.58, 5.69, 45.86], [1.01, 3.13, 45.56], [2.83, 6.26, 44.82], [4.59, 1.94, 44.61], [1.69, 4.63, 44.2], [3.44, 3.56, 43.98], [0.13, 5.78, 43.23], [0.61, 3.01, 43.03], [2.42, 5.23, 42.27], [4.17, 4.16, 42.05], [1.27, 6.85, 41.64], [3.03, 2.54, 41.43], [4.82, 5.69, 40.66], [0.18, 3.12, 40.46], [1.97, 6.27, 39.7], [3.73, 1.95, 39.49], [0.83, 4.64, 39.07], [2.57, 3.57, 38.85], [4.39, 5.79, 38.1], [4.87, 3.02, 37.9], [1.56, 5.24, 37.15], [3.31, 4.18, 36.93], [0.41, 6.86, 36.52], [2.17, 2.55, 36.3], [3.98, 5.72, 35.52], [4.46, 3.15, 35.35], [1.14, 6.32, 34.54], [2.9, 1.93, 34.36], [0.02, 4.67, 34.04], [1.81, 3.67, 33.85], [3.66, 5.88, 32.98], [4.16, 3.14, 32.84], [0.81, 5.25, 31.94], [2.61, 4.31, 31.99], [4.9, 6.9, 31.38], [1.76, 2.64, 31.27], [3.31, 5.2, 30.3]], "relaxed_positions_A": [[3.84, 3.73, 6.99], [1.28, 2.08, 7.77], [1.27, 7.06, 7.63], [3.84, 1.16, 9.36], [3.83, 6.07, 9.41], [1.28, 4.01, 10.21], [1.28, 8.0, 11.66], [3.84, 2.05, 12.37], [3.84, 5.27, 12.6], [1.28, 2.82, 14.09], [1.28, 6.04, 14.33], [3.84, 0.15, 15.02], [3.84, 4.2, 16.45], [1.28, 1.99, 17.15], [1.28, 6.86, 17.38], [3.84, 1.23, 18.87], [3.84, 6.1, 19.11], [1.28, 3.89, 19.8], [1.28, 7.94, 21.23], [3.84, 2.05, 21.93], [3.84, 5.27, 22.16], [1.28, 2.82, 23.65], [1.28, 6.04, 23.89], [3.84, 0.18, 24.51], [3.82, 4.25, 26.01], [1.18, 1.87, 26.59], [1.35, 6.98, 27.04], [3.7, 0.94, 28.3], [3.86, 6.04, 28.83], [1.04, 3.75, 29.16], [3.84, 11.82, 6.99], [1.28, 10.17, 7.77], [1.27, 15.15, 7.63], [3.84, 9.25, 9.36], [3.83, 14.16, 9.41], [1.28, 12.1, 10.21], [1.28, 16.09, 11.66], [3.84, 10.14, 12.37], [3.84, 13.37, 12.6], [1.28, 10.91, 14.09], [1.28, 14.13, 14.33], [3.84, 8.25, 15.02], [3.84, 12.29, 16.45], [1.28, 10.09, 17.15], [1.28, 14.95, 17.38], [3.84, 9.32, 18.87], [3.84, 14.19, 19.11], [1.28, 11.98, 19.8], [1.28, 16.03, 21.23], [3.84, 10.14, 21.93], [3.84, 13.37, 22.16], [1.28, 10.91, 23.65], [1.28, 14.13, 23.89], [3.85, 8.25, 24.57], [3.91, 12.27, 25.97], [1.42, 10.14, 26.67], [1.24, 14.93, 27.01], [4.04, 9.29, 28.55], [3.87, 14.13, 29.26], [1.72, 12.05, 29.16], [1.48, 14.07, 50.61], [3.75, 0.66, 50.21], [0.26, 12.76, 49.72], [2.61, 15.37, 49.46], [4.15, 14.14, 49.03], [1.03, 0.32, 48.59], [1.37, 13.68, 48.08], [3.29, 16.0, 47.47], [5.02, 14.88, 47.17], [2.15, 1.39, 46.82], [3.85, 13.32, 46.52], [0.56, 0.26, 45.87], [1.0, 13.89, 45.56], [2.82, 0.83, 44.83], [4.58, 12.69, 44.61], [1.68, 15.38, 44.2], [3.43, 14.31, 43.98], [0.12, 0.35, 43.23], [0.6, 13.76, 43.03], [2.41, 15.99, 42.28], [4.16, 14.92, 42.06], [1.26, 1.42, 41.65], [3.02, 13.29, 41.43], [4.81, 0.26, 40.67], [0.17, 13.87, 40.47], [1.96, 0.84, 39.7], [3.72, 12.71, 39.49], [0.82, 15.39, 39.08], [2.56, 14.32, 38.86], [4.38, 0.36, 38.11], [4.86, 13.77, 37.91], [1.55, 16.0, 37.15], [3.3, 14.93, 36.93], [0.4, 1.44, 36.52], [2.16, 13.3, 36.31], [3.95, 0.27, 35.53], [4.42, 13.9, 35.32], [1.08, 0.9, 34.49], [2.82, 12.73, 34.36], [5.06, 15.39, 33.9], [1.71, 14.36, 33.76], [3.62, 0.46, 32.91], [3.96, 13.79, 32.73], [0.81, 15.95, 31.94], [2.35, 14.7, 31.68], [-0.01, 1.63, 31.68], [1.29, 13.09, 31.36], [4.42, 2.23, 30.03], [1.48, 8.68, 50.61], [3.75, 11.44, 50.21], [0.26, 7.36, 49.72], [2.61, 9.98, 49.46], [4.15, 8.75, 49.03], [1.03, 11.11, 48.59], [1.37, 8.29, 48.08], [3.29, 10.61, 47.47], [5.02, 9.48, 47.17], [2.15, 12.18, 46.82], [3.85, 7.92, 46.52], [0.56, 11.05, 45.87], [1.0, 8.49, 45.56], [2.82, 11.62, 44.83], [4.58, 7.3, 44.61], [1.68, 9.99, 44.2], [3.43, 8.92, 43.98], [0.12, 11.14, 43.23], [0.6, 8.37, 43.03], [2.41, 10.59, 42.28], [4.16, 9.52, 42.06], [1.26, 12.21, 41.65], [3.02, 7.9, 41.43], [4.81, 11.05, 40.67], [0.17, 8.48, 40.47], [1.96, 11.63, 39.7], [3.72, 7.31, 39.49], [0.82, 10.0, 39.08], [2.56, 8.93, 38.86], [4.38, 11.15, 38.11], [4.86, 8.38, 37.91], [1.55, 10.6, 37.15], [3.3, 9.54, 36.93], [0.4, 12.22, 36.52], [2.16, 7.91, 36.31], [3.94, 11.05, 35.56], [4.42, 8.5, 35.3], [1.06, 11.64, 34.58], [2.87, 7.36, 34.35], [5.04, 10.04, 33.94], [1.68, 8.97, 33.79], [3.46, 11.19, 33.03], [3.94, 8.39, 32.61], [0.62, 10.6, 32.01], [2.31, 9.52, 31.83], [4.53, 12.23, 31.44], [1.28, 8.01, 31.03], [3.28, 10.65, 30.44], [1.48, 3.28, 50.61], [3.75, 6.05, 50.21], [0.26, 1.97, 49.72], [2.61, 4.58, 49.46], [4.15, 3.36, 49.03], [1.03, 5.71, 48.59], [1.37, 2.89, 48.08], [3.29, 5.21, 47.47], [5.02, 4.09, 47.17], [2.15, 6.78, 46.82], [3.85, 2.53, 46.52], [0.56, 5.65, 45.87], [1.0, 3.1, 45.56], [2.82, 6.22, 44.83], [4.58, 1.91, 44.61], [1.68, 4.59, 44.2], [3.43, 3.52, 43.98], [0.12, 5.75, 43.23], [0.6, 2.97, 43.03], [2.41, 5.2, 42.28], [4.16, 4.13, 42.06], [1.26, 6.82, 41.65], [3.02, 2.5, 41.43], [4.81, 5.66, 40.67], [0.17, 3.08, 40.47], [1.96, 6.23, 39.7], [3.72, 1.92, 39.49], [0.82, 4.61, 39.08], [2.56, 3.54, 38.86], [4.38, 5.76, 38.11], [4.86, 2.99, 37.91], [1.55, 5.21, 37.15], [3.3, 4.14, 36.93], [0.4, 6.83, 36.52], [2.16, 2.52, 36.31], [3.98, 5.66, 35.57], [4.45, 3.1, 35.38], [1.13, 6.28, 34.58], [2.89, 1.9, 34.36], [0.03, 4.63, 34.04], [1.81, 3.64, 33.9], [3.64, 5.83, 33.04], [4.16, 3.1, 32.85], [0.81, 5.23, 32.01], [2.6, 4.28, 32.0], [4.82, 6.82, 31.36], [1.71, 2.62, 31.3], [3.41, 5.2, 30.42]], "largest_force_eV_per_A": 0.068}, "notes_on_the_results": {"warnings": ["HfZrO₄'s bare levels, and so the dipole, are those of its partly filled plane, and may be far from a real surface's. So may the line-up, where the crystals hardly bond.", "The joined cell has next to no gap in r²SCAN, so the offsets depend on how the states there are filled.", "The joined cell has rearranged, moving an atom of O in HfZrO₄ by 2.4 Å, and another search could end elsewhere.", "The crystals have begun to react or mix, and the values include that. These atoms have lost at least half of their shortest bonds to their own crystal, and are bonded to the other: 1 O of HfZrO₄ (from Hf to Sr)."]}, "run_times": ["structure search with the learned potential PET-MAD and D3 (204 atoms): 308 s on 16 vCPUs (Intel Xeon).", "r²SCAN+rVV10 potentials and edges of a bulk crystal in our DFT code, 2 runs (12 atoms): 6 s each on 16 vCPUs (AMD EPYC).", "HSE06 band edges of a bulk crystal in our DFT code, 2 runs (12 atoms): 9 to 10 s each on 16 vCPUs (AMD EPYC).", "r²SCAN+rVV10 relaxation of a slab in our DFT code, 5 runs (60 to 204 atoms): 97 to 2,624 s each on 16 vCPUs (AMD EPYC, Intel Xeon).", "r²SCAN+rVV10 single point of a slab in our DFT code, 5 runs (60 to 204 atoms): 44 to 921 s each on 16 vCPUs (AMD EPYC, Intel Xeon)."]}